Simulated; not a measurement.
{"formula": "Ra2ThTiO6", "space_group": "Fm-3m", "property": "Bader charges", "method": {"name": "r²SCAN, with Bader's analysis of the density", "program": "our DFT code", "known_error": "In our tests on over 100 crystals, our DFT code's and VASP's mean charges of an element differed by 0.01 e in the median, and by about 0.3 e at most, in perchlorates, where our DFT code's match a calculation with all the electrons."}, "notes": ["A Bader charge is not an oxidation state: in a salt it's usually smaller, and in an alloy it also counts how the atoms share the space.", "Our own script averages the atoms' charges, and gives any maximum of the density on a bond between two like atoms of a non-metal or metalloid to those atoms.", "The values leave out spin–orbit coupling.", "The remaining notes are on the crystal's structure and ground state.", "Nearly all the compounds of Ra from which the hull is built are copies of like elements' compounds, so a missing competing phase is likelier than usual.", "In a wide-gap oxide of Ti, V, Nb, Ta, Mo or W, the gap in r²SCAN is typically 0 to 15% below the measured edge of absorption, by our tests.", "With spin–orbit coupling a gap in r²SCAN is usually too narrow, so it needn't be nearer the real one than the gap without."], "values": {"mean_charges_e": {"Ra": 1.61, "Th": 2.64, "Ti": 2.36, "O": -1.37}, "mean_basin_volumes_Å3": {"Ra": 25.7, "Th": 17.0, "Ti": 7.0, "O": 14.0}}, "structure": {"cell": {"a": 8.601}, "sites": [["Ra", "8c", 0.25, 0.25, 0.25], ["Th", "4a", 0, 0, 0], ["Ti", "4b", 0.5, 0.5, 0.5], ["O", "24e", 0.268, 0, 0]], "relaxed_in": "r²SCAN", "starting_structure": "a guess, made by putting other elements into another crystal's structure, with its cell estimated from like compounds, by learned potentials and a fit to DFT's volumes"}, "ground_state": {"method": "r²SCAN", "program": "our DFT code", "energy_above_hull_meV_per_atom": 67, "magnetic_order": "none"}, "run_times": {"this_property": ["Our DFT code, r²SCAN single point with Bader charges (10 atoms, 6×6×6 k-mesh): 5 s on 4 vCPUs (AMD EPYC)."]}}